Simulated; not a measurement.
{"formula": "Pd3In2", "space_group": "P6_3/mmc", "property": "plasma frequency and Fermi velocity", "method": {"name": "r²SCAN", "program": "The DFT code and BoltzTraP2 26.3.1", "known_error": "In our tests on 28 metals, its plasma frequencies missed the measured ones by 13% in the median and were mostly too high, most of all in the magnets Fe and FeSn, at 1.7 and 2.6 times the measured."}, "notes": ["BoltzTraP2 interpolated the bands from 816 irreducible k-points. The sums over the Fermi surface are at 300 K, without spin–orbit coupling. The plasma frequency is Drude's, unscreened. All electrons are taken to have one mean free path λ, which isn't calculated. Correlations that make electrons heavier are left out."], "structure": {"cell": {"a": 5.626, "c": 13.597}, "sites": [["Pd", "12k", 0.1655, 0.331, 0.089], ["In", "2b", 0, 0, 0.25], ["In", "2c", "1/3", "2/3", 0.25], ["In", "4f", "1/3", "2/3", 0.5827]], "relaxed_in": "r²SCAN", "starting_structure": "a guess, made by putting other elements into another crystal's structure, and relaxing or resizing it with learned potentials"}, "values": {"plasma_frequency_eV": 3.37, "rms_fermi_velocity_1e5_m_per_s": 5.48, "resistivity_times_mean_free_path_1e-16_ohm_m2": 25.7, "lowest_plasma_frequency_eV": 3.0, "highest_plasma_frequency_eV": 4.01, "resistivity_times_mean_free_path_along_best_axis_1e-16_ohm_m2": 20.1, "resistivity_times_mean_free_path_along_worst_axis_1e-16_ohm_m2": 29.7}, "ground_state": {"method": "r²SCAN", "program": "dft", "energy_above_hull_meV_per_atom": 27, "magnetic_order": "none"}, "notes_on_the_results": {"notes": ["The plasma frequency is 3.00 eV in the ab plane and 4.01 along c, with a root mean square of 3.37. On their own k-mesh, these sums have 0.27 states per eV and atom at the Fermi level.", "The resistivity times λ is 29.7 × 10⁻¹⁶ Ω m² in the ab plane and 20.1 along c, with a harmonic mean of 25.7."]}, "run_times": {"this_property": ["r²SCAN single point with band energies, 10 runs (20 atoms, 147 k-points): from 16 s (bands at 30 k-points) to 97 s (bands at 320 k-points) on 16 vCPUs, summing to 9.4 min.", "BoltzTraP2, band interpolation and Boltzmann transport, 5 runs (20 atoms, 7 bands): from 3 s (30 irreducible k-points) to 10 s (816 irreducible k-points) on 4 vCPUs (AMD EPYC), summing to 28 s.", "Together these used 2.5 vCPU-hours."]}}